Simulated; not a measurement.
{"material": "Pa-3 RuS₂(100) on I4₁/a SrMoO₄(001)", "family": "junctions of semiconductors and insulators", "design": {"substrate": "SrMoO4", "film": "RuS2", "fit": 1}, "method": "One abrupt interface between two stoichiometric slabs in vacuum, at 0 K, with the film strained to the substrate. Indices are on the axes of each space group's standard setting. Each crystal was relaxed beforehand in r²SCAN+rVV10 in VASP. The learned potential PET-MAD ranked its faces and endings, and with D3 chose the arrangement, and but for magnetic metals and some other magnets set the film's thinning and inner displacements and each slab's far face, which DFT holds as they are. r²SCAN+rVV10 in our DFT code (PAW, 480 eV, dipole correction) relaxed up to 6 Å on each side of the interface, and the same atoms of each slab alone, for up to three pairs of endings. The values are those of the pair with the highest work of separation less the cost of its two cuts, which is the potential's less what the bare slabs gain in DFT. Band edges are those of the unstrained bulk crystals in HSE06, plus any spin–orbit shift from r²SCAN in VASP, lined up by the atoms' potentials in each slab's middle, and followed to the interface along any field there.", "check_against_measurements": {"summary": "The valence offsets were compared with published measurements on 103 pairs, whatever face was measured, and the conduction offsets on 40, many of them derived from measured gaps. They were 0.91 and 0.93 eV off (root mean square). Half of the valence offsets were within 0.38 eV, but 19 missed by over 1 eV, and the worst by 3.9 eV. Sorted afterwards, those with a face that is said to be made neutral by a partly filled plane, or with a warning of a field, did no better than predicting no change, and those with a gap of over 6 eV were about 1.2 eV off. The work and the dipole are unchecked. About a fifth of the library was added after this comparison: most of its magnets, ordered alloys and semimetals, every crystal of over 24 atoms, and those with Pr, Nd or a noble gas.", "properties": {"valence offset": {"bar": "missed, with a mean error in a change of 0.92 eV, against a bar of 0.35 and 1.76 for predicting no change", "least_change_taken_as_resolved": "0.95 eV"}, "conduction offset": {"bar": "missed, with a mean error in a change of 0.70 eV, against a bar of 0.35 and 1.42 for predicting no change", "least_change_taken_as_resolved": "0.95 eV"}}}, "known_limit": "Our DFT code often warns that a k-mesh, which is shifted off Γ, lacks the crystal's symmetry. For 107 bulk crystals with that warning, the HSE06 gaps were within 0.1 eV of VASP's. Its effect on the slabs is untested.", "warnings": ["Nothing tests how far the two crystals would react in time, or whether this interface could be grown. Other faces, endings or oxygen contents can give very different values."], "substrate": {"formula": "SrMoO4", "space_group": "I4_1/a", "lattice_lengths_A": [5.392, 5.392, 11.893], "face": "(001)", "cells_in_the_ending": 1, "outer_planes_before_relaxing": "O₂, SrMo at 1.0 Å, O₂ at 2.0 Å, O₂ at 3.0 Å", "on_the_relaxed_bare_face": "each element's outermost atom lies at a depth of 0.0 Å for O, 1.0 Å for Sr and 1.0 Å for Mo", "hse06_gap_eV": 5.18, "r2scan_rvv10_gap_without_spin_orbit_coupling_eV": 4.1, "spin_orbit_coupling_included": true, "bare_ionisation_energy_eV": 8.21, "bare_electron_affinity_eV": 3.02}, "film": {"formula": "RuS2", "space_group": "Pa-3", "lattice_lengths_A": [5.618, 5.618, 5.618], "face": "(100)", "cells_in_the_ending": 1, "outer_planes_before_relaxing": "S₂, Ru₂ at 0.6 Å, S₂ at 1.3 Å, S₂ at 2.8 Å", "on_the_relaxed_bare_face": "each element's outermost atom lies at a depth of 0.0 Å for S and 0.8 Å for Ru", "note": "The lattice lengths are the unstrained crystal's, and the bare levels the strained film's.", "hse06_gap_eV": 1.75, "r2scan_rvv10_gap_without_spin_orbit_coupling_eV": 0.89, "spin_orbit_coupling_included": true, "bare_ionisation_energy_eV": 6.02, "bare_electron_affinity_eV": 4.27}, "fit": "1 cell of RuS₂(100) on 1 of SrMoO₄(001), with [001] along [100], in 29.1 Å² and 90 atoms; the film is strained by −4.0% and −4.0% in the plane and +1.5% along its normal", "values": {"valence_offset_eV": 2.95, "conduction_offset_eV": -0.49, "work_of_separation_J_per_m2": 1.26, "shortest_distance_across_A": 2.23, "interface_dipole_eV": 0.76, "alignment": "straddling (type I), with the lower conduction edge in RuS₂ and the higher valence edge in RuS₂"}, "standard_errors": {}, "definitions": {"valence_offset_eV": "The film's valence edge less the substrate's.", "conduction_offset_eV": "The film's conduction edge less the substrate's.", "work_of_separation_J_per_m2": "The energy to part the interface into two relaxed slabs, with the film still strained.", "shortest_distance_across_A": "The shortest distance between an atom of the substrate and one of the film.", "interface_dipole_eV": "How far joining raises the film's levels against the substrate's, from where a common vacuum level puts them."}, "search": ["the learned potential PET-MAD, with D3's dispersion, relaxed 32 placings, and has a work of separation of 1.17 J/m² for this one", "SrMoO₄ ends, before relaxing and in one cell of its face, in O₂, SrMo at 1.0 Å, O₂ at 2.0 Å, O₂ at 3.0 Å", "RuS₂ ends, before relaxing and in one cell of its face, in S₂, Ru₂ at 0.6 Å, S₂ at 1.3 Å, S₂ at 2.8 Å"], "other_endings": [], "bonding": "shortest distance across 2.23 Å (Ru–O, the film's atom first); contacts within 1.17 times their covalent radii and 0.7 Å of both atoms' shortest: Ru–O 6.9 per nm² at 2.23–2.24 Å, S–Sr 6.9 per nm² at 2.97–3.02 Å", "structure": {"cell_A": [[5.392, 0.0, 0.0], [0.0, 5.392, 0.0], [0.0, 0.0, 56.0]], "symbols": "O O Sr Mo O O O O Sr Mo O O O O Sr Mo O O O O Sr Mo O O O O Sr Mo O O O O Sr Mo O O O O Sr Mo O O S S Ru Ru S S S S Ru Ru S S S S Ru Ru S S S S Ru Ru S S S S Ru Ru S S S S Ru Ru S S S S Ru Ru S S S S Ru Ru S S", "substrate_atoms": 42, "positions_from_the_learned_potential_A": [[0.83, 4.21, 6.75], [4.55, 1.18, 6.76], [2.69, 2.7, 7.72], [5.39, 0.0, 7.74], [4.1, 4.54, 8.66], [1.29, 0.85, 8.66], [1.27, 3.49, 9.68], [4.12, 1.9, 9.68], [2.69, 0.0, 10.65], [5.39, 2.7, 10.64], [4.63, 3.95, 11.63], [0.76, 1.44, 11.63], [3.46, 1.42, 12.65], [1.93, 3.97, 12.65], [5.39, 5.39, 13.63], [2.7, 2.7, 13.63], [1.42, 1.93, 14.61], [3.97, 3.46, 14.61], [3.97, 0.76, 15.62], [1.42, 4.63, 15.62], [5.39, 2.7, 16.6], [2.7, 5.39, 16.6], [1.93, 1.27, 17.58], [3.46, 4.12, 17.58], [0.76, 4.12, 18.6], [4.63, 1.27, 18.6], [2.7, 2.7, 19.58], [5.39, 5.39, 19.58], [4.12, 4.63, 20.56], [1.27, 0.76, 20.56], [1.28, 3.46, 21.61], [4.11, 1.93, 21.61], [2.7, 5.39, 22.52], [5.39, 2.69, 22.56], [4.61, 3.96, 23.55], [0.77, 1.42, 23.54], [3.45, 1.42, 24.63], [1.92, 3.96, 24.6], [0.01, 5.38, 25.43], [2.69, 2.7, 25.59], [1.42, 1.94, 26.58], [3.93, 3.54, 26.57], [4.15, 3.57, 49.24], [1.46, 2.0, 49.25], [3.54, 1.46, 48.48], [0.85, 4.11, 48.48], [2.97, 4.72, 47.93], [0.27, 0.85, 47.93], [0.32, 3.54, 46.42], [3.02, 2.03, 46.42], [0.93, 1.45, 45.75], [3.63, 4.12, 45.75], [1.53, 4.73, 45.08], [4.22, 0.84, 45.07], [4.23, 3.54, 43.55], [1.53, 2.03, 43.55], [3.63, 1.44, 42.89], [0.94, 4.13, 42.89], [3.04, 4.73, 42.23], [0.34, 0.85, 42.22], [0.34, 3.54, 40.7], [3.04, 2.03, 40.7], [0.94, 1.44, 40.04], [3.63, 4.14, 40.04], [1.53, 4.73, 39.38], [4.23, 0.85, 39.37], [4.23, 3.54, 37.85], [1.53, 2.03, 37.85], [3.63, 1.44, 37.19], [0.94, 4.13, 37.19], [3.04, 4.73, 36.52], [0.34, 0.85, 36.52], [0.34, 3.54, 35.0], [3.04, 2.03, 35.0], [0.94, 1.44, 34.33], [3.63, 4.14, 34.33], [1.53, 4.73, 33.68], [4.23, 0.85, 33.67], [4.23, 3.54, 32.15], [1.53, 2.03, 32.15], [3.63, 1.43, 31.49], [0.94, 4.14, 31.48], [3.04, 4.72, 30.81], [0.33, 0.85, 30.81], [0.31, 3.54, 29.29], [3.01, 2.03, 29.31], [0.9, 1.44, 28.71], [3.59, 4.13, 28.71], [1.49, 4.71, 28.02], [4.19, 0.85, 28.03]], "relaxed_positions_A": [[0.83, 4.21, 6.75], [4.55, 1.18, 6.76], [2.69, 2.7, 7.72], [5.39, 0.0, 7.74], [4.1, 4.54, 8.66], [1.29, 0.85, 8.66], [1.27, 3.49, 9.68], [4.12, 1.9, 9.68], [2.69, 0.0, 10.65], [5.39, 2.7, 10.64], [4.63, 3.95, 11.63], [0.76, 1.44, 11.63], [3.46, 1.42, 12.65], [1.93, 3.97, 12.65], [5.39, 5.39, 13.63], [2.7, 2.7, 13.63], [1.42, 1.93, 14.61], [3.97, 3.46, 14.61], [3.97, 0.76, 15.62], [1.42, 4.63, 15.62], [5.39, 2.7, 16.6], [2.7, 5.39, 16.6], [1.93, 1.27, 17.58], [3.46, 4.12, 17.58], [0.76, 4.12, 18.6], [4.63, 1.27, 18.6], [2.7, 2.7, 19.58], [5.39, 5.39, 19.58], [4.12, 4.63, 20.56], [1.27, 0.76, 20.56], [1.27, 3.45, 21.57], [4.12, 1.93, 21.57], [2.7, 5.39, 22.56], [5.39, 2.69, 22.54], [4.63, 3.96, 23.51], [0.76, 1.41, 23.5], [3.46, 1.43, 24.58], [1.92, 3.93, 24.55], [0.01, 5.38, 25.44], [2.69, 2.7, 25.58], [1.42, 1.93, 26.55], [3.93, 3.56, 26.53], [4.16, 3.57, 49.21], [1.46, 2.01, 49.21], [3.55, 1.47, 48.44], [0.86, 4.11, 48.44], [2.98, 4.73, 47.9], [0.28, 0.85, 47.9], [0.32, 3.55, 46.39], [3.02, 2.04, 46.39], [0.94, 1.46, 45.71], [3.64, 4.13, 45.71], [1.53, 4.74, 45.04], [4.23, 0.85, 45.04], [4.24, 3.55, 43.51], [1.54, 2.04, 43.51], [3.64, 1.45, 42.85], [0.95, 4.14, 42.85], [3.04, 4.74, 42.19], [0.34, 0.86, 42.19], [0.35, 3.55, 40.67], [3.04, 2.04, 40.66], [0.94, 1.45, 40.0], [3.64, 4.15, 40.0], [1.54, 4.73, 39.34], [4.23, 0.86, 39.34], [4.24, 3.55, 37.81], [1.54, 2.04, 37.81], [3.64, 1.45, 37.15], [0.95, 4.14, 37.15], [3.04, 4.74, 36.49], [0.34, 0.86, 36.49], [0.35, 3.55, 34.96], [3.04, 2.04, 34.96], [0.94, 1.45, 34.3], [3.64, 4.15, 34.3], [1.54, 4.73, 33.64], [4.23, 0.86, 33.64], [4.23, 3.55, 32.12], [1.53, 2.04, 32.12], [3.63, 1.45, 31.45], [0.94, 4.14, 31.45], [3.03, 4.74, 30.78], [0.33, 0.85, 30.77], [0.31, 3.55, 29.27], [3.0, 2.04, 29.29], [0.89, 1.45, 28.66], [3.59, 4.14, 28.67], [1.49, 4.71, 27.99], [4.18, 0.87, 28.0]], "largest_force_eV_per_A": 0.033}, "run_times": ["structure search with the learned potential PET-MAD and D3 (90 atoms): 279 s on 16 vCPUs (AMD EPYC).", "r²SCAN+rVV10 potentials and edges of a bulk crystal in our DFT code, 2 runs (12 atoms): 5 to 10 s each on 16 vCPUs (AMD EPYC, Intel Xeon).", "HSE06 band edges of a bulk crystal in our DFT code, 2 runs (12 atoms): 9 to 11 s each on 16 vCPUs (AMD EPYC).", "r²SCAN+rVV10 relaxation of a slab in our DFT code, 3 runs (42 to 90 atoms): 61 to 609 s each on 16 vCPUs (Intel Xeon).", "r²SCAN+rVV10 single point of a slab in our DFT code, 3 runs (42 to 90 atoms): 15 to 115 s each on 16 vCPUs (AMD EPYC, Intel Xeon)."]}